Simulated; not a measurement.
{"formula": "Fr2BeTe2", "space_group": "Ibam", "property": "phonon spectrum", "method": {"name": "harmonic phonons by finite displacements in r²SCAN+rVV10", "program": "Our DFT code for the forces and phonopy 4.13 for the interpolation, with our own scripts for the force constants and sums", "known_error": "In our tests of r²SCAN, 11 of 136 crystals with a measured structure had an imaginary mode, and in 7 crystals whose lowest mode was at 20i to 73i cm⁻¹, VASP's lay within 9 cm⁻¹ of it."}, "notes": ["The LO–TO splitting is from Born charges and ε∞ found by perturbation theory in our DFT code with r²SCAN.", "The zone's boundary is listed only where a wave doubles the cell.", "A negative frequency is an imaginary one.", "Wavevectors q are in the reciprocal axes of the conventional cell. After ≡ comes the shortest equivalent one.", "The vibrations are calculated without spin–orbit coupling, which can shift them with such heavy atoms.", "The remaining notes are on the crystal's structure and ground state.", "Nearly all the compounds of Fr from which the hull is built are copies of like elements' compounds, so a missing competing phase is likelier than usual.", "The gap in r²SCAN+rVV10 is typically 20 to 30% too narrow, by our tests.", "With spin–orbit coupling a gap in r²SCAN+rVV10 is usually too narrow, so it needn't be nearer the real one than the gap without."], "caution": "Some of these results are doubtful; see the notes after them.", "structure": {"cell": {"a": 7.822, "b": 15.209, "c": 6.84}, "sites": [["Fr", "8j", 0.1678, 0.3523, 0], ["Be", "4a", 0, 0, 0.25], ["Te", "8j", 0.1619, 0.0896, 0]], "relaxed_in": "r²SCAN+rVV10", "starting_structure": "a guess, made by putting other elements into another crystal's structure, with its cell estimated from like compounds, by learned potentials and a fit to DFT's volumes"}, "values": {"has_imaginary_modes": null, "highest_frequency_cm-1": 433, "optical_frequencies_at_gamma_cm-1": [32, 35, 36, 36, 41, 46, 47, 47, 51, 57, 66, 67, 71, 76, 78, 86, 97, 99, 117, 121, 133, 318, 322, 347, 378, 392, 429], "frequencies_at_zone_boundary_cm-1": {"q = (0, 0, 1) ≡ (0, 1, 0)": [-4, 6, 13, 32, 34, 34, 42, 42, 42, 44, 50, 58, 60, 67, 68, 73, 75, 78, 86, 97, 99, 117, 121, 133, 318, 322, 347, 384, 402, 432], "q = (1/2, 1/2, 0)": [21, 25, 29, 34, 35, 36, 37, 39, 41, 46, 48, 50, 60, 69, 70, 71, 75, 80, 85, 97, 99, 118, 121, 134, 318, 322, 347, 384, 390, 433], "q = (0, 1/2, 1/2)": [29, 29, 31, 31, 36, 36, 41, 41, 45, 45, 51, 51, 64, 64, 69, 69, 75, 75, 89, 89, 104, 104, 131, 131, 326, 326, 381, 381, 405, 405], "q = (1/2, 0, 1/2)": [30, 30, 35, 35, 38, 38, 43, 43, 46, 46, 52, 52, 62, 62, 68, 68, 75, 75, 89, 89, 104, 104, 131, 131, 327, 327, 383, 383, 397, 397]}, "dispersion_cm-1": {"(ζ, 0, 0)": {"ζ = 0": [0, 0, 0, 32, 35, 36, 37, 41, 46, 47, 47, 51, 57, 67, 71, 76, 79, 81, 88, 97, 99, 117, 121, 133, 318, 322, 347, 387, 392, 429], "ζ = 1/2*": [19, 21, 32, 33, 35, 36, 38, 38, 41, 46, 51, 51, 56, 69, 70, 71, 75, 80, 85, 97, 99, 118, 121, 134, 317, 322, 347, 386, 387, 433], "ζ = 1": [-4, 6, 13, 32, 34, 34, 42, 42, 42, 44, 50, 58, 60, 67, 68, 73, 75, 78, 86, 97, 99, 117, 121, 133, 318, 322, 347, 384, 402, 432]}, "(0, ζ, 0)": {"ζ = 0": [0, 0, 0, 32, 35, 36, 36, 42, 46, 47, 47, 51, 57, 66, 67, 76, 78, 86, 86, 97, 99, 117, 121, 133, 318, 322, 347, 378, 401, 429], "ζ = 1/2*": [-3, 5, 23, 26, 35, 35, 35, 43, 45, 45, 49, 54, 58, 67, 68, 75, 78, 81, 86, 97, 99, 117, 121, 133, 318, 321, 348, 381, 401, 431], "ζ = 1": [-4, 6, 13, 32, 34, 34, 42, 42, 42, 44, 50, 58, 60, 67, 68, 73, 75, 78, 86, 97, 99, 117, 121, 133, 318, 322, 347, 384, 402, 432]}, "(0, 0, ζ)": {"ζ = 0": [0, 0, 0, 32, 35, 36, 36, 41, 46, 47, 47, 51, 57, 66, 71, 76, 76, 79, 86, 97, 99, 117, 121, 133, 318, 322, 378, 392, 400, 429], "ζ = 1/2*": [24, 29, 29, 34, 34, 40, 41, 44, 44, 48, 50, 51, 62, 65, 67, 70, 75, 76, 89, 89, 103, 104, 131, 131, 326, 327, 381, 382, 400, 410], "ζ = 1": [-4, 6, 13, 32, 34, 34, 42, 42, 42, 44, 50, 58, 60, 67, 68, 73, 75, 78, 86, 97, 99, 117, 121, 133, 318, 322, 347, 384, 402, 432]}}, "density_of_states": {"bin_width_cm-1": 25, "percent_of_modes": [4, 31, 20, 11, 8, 5, 0, 0, 0, 0, 0, 0, 4, 3, 1, 8, 2, 1], "percent_imaginary": "<0.1"}, "mean_frequency_cm-1": null, "zero_point_energy_meV_per_atom": null, "vibrational_entropy_J_per_K_mol_atoms": null, "isochoric_heat_capacity_J_per_K_mol_atoms": null}, "ground_state": {"method": "r²SCAN+rVV10", "program": "our DFT code", "energy_above_hull_meV_per_atom": 0, "magnetic_order": "none"}, "notes_on_the_results": {"notes": ["The force constants are from frozen waves at 5 distinct wavevectors, on a superlattice that is at least 13 Å across. One more wave was calculated, where the interpolation was imaginary.", "It isn't settled whether any mode is imaginary. The lowest calculated mode is 4i cm⁻¹ at the zone-boundary point q = (0, 0, 1) ≡ (0, 1, 0). That mode's stiffness is within the calculation's noise of zero. It has 60% of its kinetic energy on Fr and 39% on Te, and moves the atoms mostly along c.", "The optical frequencies at Γ are without the shift of the longitudinal modes, which takes none above the highest.", "The sums over the modes don't count as values, since they need every mode to be real, which is in doubt. With every imaginary mode taken as a real one of the same size, the sums over the zone give a mean frequency of 124 cm⁻¹, a zero-point energy of 23.1 meV per atom, and at 298 K an entropy of 49.1 and a heat capacity of 23.6 J/(K·mol of atoms). The lowest gap in the spectrum runs from 134 to 317 cm⁻¹.", "The dispersion's lines are in the reciprocal axes of the conventional cell, and run from Γ up to the wave that doubles the primitive cell. A point with * is interpolated, which is least sure for the lowest branches, and can make a real mode imaginary. At ζ = 0 the longitudinal modes have their shift for that direction. Here the interpolation may well make the lowest modes too soft."]}, "run_times": {"this_property": ["Our DFT code, r²SCAN+rVV10 single point, 52 runs: from 53 s (10 atoms, 64 k-points) to 15 min (20 atoms, 32 k-points) on 16 vCPUs, summing to 3.3 h.", "Our DFT code, r²SCAN+rVV10 single point (10 atoms, 75 k-points): 5.1 min on 4 vCPUs (Intel Xeon).", "Our DFT code, r²SCAN DFPT permittivity and Born charges with their ground state (10 atoms, 48 k-points, 4×4×4 k-mesh for the field's response in a reduced basis): 3.1 min on 16 vCPUs (Intel Xeon).", "phonopy, phonon spectrum and thermal properties from given force constants (10 atoms): 3 s on 4 vCPUs (AMD EPYC).", "phonopy, phonon density of states from given force constants (10 atoms): 2 s on 4 vCPUs (AMD EPYC).", "phonopy, phonon dispersion from given force constants (10 atoms): 2 s on 4 vCPUs (AMD EPYC).", "Together these used 54 vCPU-hours."]}}